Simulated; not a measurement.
{"material": "P-3m1 Pr₂O₂S(01-11) on R-3m RbHoSe₂(10-11)", "family": "junctions of semiconductors and insulators", "design": {"substrate": "RbHoSe2", "film": "Pr2O2S", "fit": 1}, "method": "One abrupt interface between two stoichiometric slabs in vacuum, at 0 K, with the film strained to the substrate. Indices are on the axes of each space group's standard setting. Each crystal was relaxed beforehand in r²SCAN+rVV10 in VASP. The learned potential PET-MAD ranked its faces and endings, and with D3 chose the arrangement, and but for magnetic metals and some other magnets set the film's thinning and inner displacements and each slab's far face, which DFT holds as they are. r²SCAN+rVV10 in our DFT code (PAW, 480 eV, dipole correction) relaxed up to 6 Å on each side of the interface, and the same atoms of each slab alone, for up to three pairs of endings. The values are those of the pair with the highest work of separation less the cost of its two cuts, which is the potential's less what the bare slabs gain in DFT. Band edges are those of the unstrained bulk crystals in HSE06, plus any spin–orbit shift from r²SCAN in VASP, lined up by the atoms' potentials in each slab's middle, and followed to the interface along any field there.", "check_against_measurements": {"summary": "The valence offsets were compared with published measurements on 103 pairs, whatever face was measured, and the conduction offsets on 40, many of them derived from measured gaps. They were 0.91 and 0.93 eV off (root mean square). Half of the valence offsets were within 0.38 eV, but 19 missed by over 1 eV, and the worst by 3.9 eV. Sorted afterwards, those with a face that is said to be made neutral by a partly filled plane, or with a warning of a field, did no better than predicting no change, and those with a gap of over 6 eV were about 1.2 eV off. The work and the dipole are unchecked. About a fifth of the library was added after this comparison: most of its magnets, ordered alloys and semimetals, every crystal of over 24 atoms, and those with Pr, Nd or a noble gas.", "properties": {"valence offset": {"bar": "missed, with a mean error in a change of 0.92 eV, against a bar of 0.35 and 1.76 for predicting no change", "least_change_taken_as_resolved": "0.95 eV"}, "conduction offset": {"bar": "missed, with a mean error in a change of 0.70 eV, against a bar of 0.35 and 1.42 for predicting no change", "least_change_taken_as_resolved": "0.95 eV"}}}, "known_limit": "Where our DFT code holds a lanthanide's 4f shell in the core, it uses pslibrary's PAW files with an added f projector. That projector was set by agreement with VASP, so a repeat in VASP isn't wholly independent.", "warnings": ["The 4f electrons of Pr and Ho are held in the core, as for a trivalent atom, by pslibrary's PAW files with an added f projector that was set by agreement with VASP.", "In real Pr₂O₂S, 4f levels can lie inside this gap, which may then be narrower by over 1 eV, with a higher valence edge, and neither code has them.", "Nothing tests how far the two crystals would react in time, or whether this interface could be grown. Other faces, endings or oxygen contents can give very different values."], "caution": "Some of these results are doubtful; see the notes after them.", "substrate": {"formula": "RbHoSe2", "space_group": "R-3m", "lattice_lengths_A": [4.176, 4.176, 23.696], "face": "(10-11)", "cells_in_the_ending": 2, "outer_planes_before_relaxing": "Rb, Se₂ at 0.8 Å, Ho₂ at 1.8 Å, Se₂ at 2.7 Å", "on_the_relaxed_bare_face": "each element's outermost atom lies at a depth of 0.0 Å for Rb, 1.0 Å for Se and 2.2 Å for Ho", "hse06_gap_eV": 2.56, "r2scan_rvv10_gap_without_spin_orbit_coupling_eV": 2.26, "spin_orbit_coupling_included": true, "bare_ionisation_energy_eV": 4.43, "bare_electron_affinity_eV": 1.86}, "film": {"formula": "Pr2O2S", "space_group": "P-3m1", "lattice_lengths_A": [3.997, 3.997, 6.865], "face": "(01-11)", "cells_in_the_ending": 1, "outer_planes_before_relaxing": "O, PrS at 0.8 Å, Pr at 1.1 Å, O at 1.8 Å", "on_the_relaxed_bare_face": "each element's outermost atom lies at a depth of 0.0 Å for O, 0.5 Å for Pr and 0.5 Å for S", "note": "The lattice lengths are the unstrained crystal's, and the bare levels the strained film's.", "hse06_gap_eV": 3.88, "r2scan_rvv10_gap_without_spin_orbit_coupling_eV": 3.16, "spin_orbit_coupling_included": true, "bare_ionisation_energy_eV": 5.71, "bare_electron_affinity_eV": 1.84}, "fit": "2 cells of Pr₂O₂S(01-11) on 2 of RbHoSe₂(10-11), with [11-2-3] along [01-1-1], in 66.7 Å² and 108 atoms; the film is strained by +4.5% and +3.9% in the plane and −2.6% along its normal", "values": {"valence_offset_eV": -0.99, "conduction_offset_eV": 0.32, "work_of_separation_J_per_m2": 0.97, "shortest_distance_across_A": 2.2, "interface_dipole_eV": 0.3, "alignment": "straddling (type I), with the lower conduction edge in RbHoSe₂ and the higher valence edge in RbHoSe₂"}, "standard_errors": {}, "definitions": {"valence_offset_eV": "The film's valence edge less the substrate's.", "conduction_offset_eV": "The film's conduction edge less the substrate's.", "work_of_separation_J_per_m2": "The energy to part the interface into two relaxed slabs, with the film still strained.", "shortest_distance_across_A": "The shortest distance between an atom of the substrate and one of the film.", "interface_dipole_eV": "How far joining raises the film's levels against the substrate's, from where a common vacuum level puts them."}, "search": ["the learned potential PET-MAD, with D3's dispersion, relaxed 32 placings, and has a work of separation of 0.91 J/m² for this one", "RbHoSe₂(10-11) is made neutral by a partly filled outer plane, and ends, before relaxing and in 2 cells of its face, in Rb, Se₂ at 0.8 Å, Ho₂ at 1.8 Å, Se₂ at 2.7 Å", "Pr₂O₂S ends, before relaxing and in one cell of its face, in O, PrS at 0.8 Å, Pr at 1.1 Å, O at 1.8 Å", "the potential has no spin, and was given Y in place of Ho and La in place of Pr"], "other_endings": [], "bonding": "shortest distance across 2.20 Å (O–Ho, the film's atom first); contacts within 1.17 times their covalent radii and 0.7 Å of both atoms' shortest: O–Ho 3.0 per nm² at 2.20–2.21 Å, Pr–Se 9.0 per nm² at 3.17–3.77 Å, S–Rb 3.0 per nm² at 3.18–3.19 Å, Pr–Rb 3.0 per nm² at 3.41–3.48 Å", "structure": {"cell_A": [[-2.088, 7.99, 0.0], [-8.352, 0.0, 0.0], [0.0, 0.0, 53.76]], "symbols": "Rb Se Se Ho Ho Se Se Rb Rb Se Se Ho Ho Se Se Rb Rb Se Se Ho Ho Se Se Rb Rb Se Se Ho Ho Se Se Rb Rb Se Se Ho Ho Se Se Rb Rb Se Se Ho Ho Se Se Rb O Pr S Pr O O Pr S Pr O O Pr S Pr O O Pr S Pr O O Pr S Pr O O Pr S Pr O O Pr S Pr O O Pr S Pr O O Pr S Pr O O Pr S Pr O O Pr S Pr O O Pr S Pr O", "substrate_atoms": 48, "positions_from_the_learned_potential_A": [[-6.29, 4.96, 7.38], [-4.2, 7.3, 8.4], [-8.33, 7.37, 8.36], [-8.37, 0.72, 9.55], [-4.16, 0.77, 9.59], [-6.28, 2.66, 10.28], [-2.07, 2.6, 10.34], [-4.12, 5.16, 11.06], [-8.4, 5.18, 11.04], [-2.08, 7.74, 12.14], [-6.27, 7.73, 12.14], [-6.26, 1.57, 13.0], [-2.09, 1.55, 13.01], [-4.18, 3.26, 13.98], [-8.35, 3.26, 13.98], [-2.09, 5.81, 14.81], [-6.26, 5.81, 14.81], [-6.26, 0.37, 15.64], [-2.09, 0.37, 15.64], [-4.18, 2.09, 16.6], [-8.35, 2.09, 16.6], [-2.09, 3.8, 17.56], [-6.26, 3.8, 17.56], [-8.35, 6.35, 18.39], [-4.18, 6.35, 18.39], [-4.18, 0.91, 19.22], [-8.35, 0.91, 19.22], [-2.09, 2.63, 20.18], [-6.26, 2.63, 20.18], [-8.35, 4.35, 21.13], [-4.18, 4.35, 21.13], [-6.26, 6.9, 21.96], [-2.09, 6.9, 21.96], [-2.09, 1.46, 22.79], [-6.26, 1.46, 22.79], [-8.35, 3.19, 23.8], [-4.18, 3.23, 23.75], [-6.28, 4.93, 24.74], [-2.07, 4.88, 24.7], [-4.06, 7.44, 25.53], [-8.46, 7.44, 25.53], [-8.35, 1.92, 26.57], [-4.19, 2.06, 26.32], [-6.28, 3.7, 27.45], [-2.08, 3.69, 27.44], [-4.15, 5.41, 28.22], [-8.4, 5.43, 28.2], [-6.26, 7.73, 28.24], [-4.18, 4.47, 46.38], [-6.26, 5.53, 45.92], [-4.18, 7.98, 45.85], [-4.18, 2.32, 45.53], [-6.27, 3.35, 44.81], [-6.27, 6.06, 43.62], [-4.18, 7.17, 42.95], [-4.18, 1.53, 42.74], [-6.27, 3.88, 42.53], [-4.18, 4.95, 41.85], [-4.18, 7.68, 40.56], [-4.18, 0.77, 39.87], [-6.27, 3.13, 39.7], [-4.18, 5.49, 39.53], [-6.27, 6.57, 38.84], [-4.18, 1.31, 37.55], [-6.27, 2.39, 36.86], [-4.18, 4.75, 36.69], [-6.27, 7.11, 36.52], [-6.27, 0.2, 35.83], [-6.28, 2.89, 34.52], [-4.17, 3.98, 33.86], [-6.28, 6.3, 33.6], [-6.28, 0.7, 33.47], [-4.18, 1.81, 32.79], [-4.19, 4.44, 31.51], [-6.3, 5.46, 30.8], [-6.26, 0.01, 30.64], [-4.17, 2.33, 30.51], [-6.27, 3.24, 29.63], [-8.36, 4.47, 46.38], [-2.09, 5.53, 45.92], [-8.36, 7.98, 45.85], [-8.36, 2.32, 45.53], [-2.09, 3.35, 44.81], [-2.09, 6.06, 43.62], [-8.36, 7.17, 42.95], [-8.36, 1.53, 42.74], [-2.09, 3.88, 42.53], [-8.36, 4.95, 41.85], [-8.36, 7.68, 40.56], [-8.36, 0.77, 39.87], [-2.09, 3.13, 39.7], [-8.36, 5.49, 39.53], [-2.09, 6.57, 38.84], [-8.36, 1.31, 37.55], [-2.1, 2.39, 36.86], [-8.36, 4.75, 36.69], [-2.1, 7.11, 36.52], [-2.09, 0.2, 35.83], [-2.09, 2.88, 34.52], [-8.37, 3.96, 33.82], [-2.09, 6.31, 33.58], [-2.09, 0.69, 33.46], [-8.36, 1.79, 32.75], [-8.35, 4.41, 31.48], [-2.08, 5.58, 30.68], [-2.1, 0.02, 30.64], [-8.37, 2.22, 30.41], [-2.1, 3.24, 29.62]], "relaxed_positions_A": [[-6.29, 4.96, 7.38], [-4.2, 7.3, 8.4], [-8.33, 7.37, 8.36], [-8.37, 0.72, 9.55], [-4.16, 0.77, 9.59], [-6.28, 2.66, 10.28], [-2.07, 2.6, 10.34], [-4.12, 5.16, 11.06], [-8.4, 5.18, 11.04], [-2.08, 7.74, 12.14], [-6.27, 7.73, 12.14], [-6.26, 1.57, 13.0], [-2.09, 1.55, 13.01], [-4.18, 3.26, 13.98], [-8.35, 3.26, 13.98], [-2.09, 5.81, 14.81], [-6.26, 5.81, 14.81], [-6.26, 0.37, 15.64], [-2.09, 0.37, 15.64], [-4.18, 2.09, 16.6], [-8.35, 2.09, 16.6], [-2.09, 3.8, 17.56], [-6.26, 3.8, 17.56], [-8.35, 6.35, 18.39], [-4.18, 6.35, 18.39], [-4.18, 0.91, 19.22], [-8.35, 0.91, 19.22], [-2.09, 2.63, 20.18], [-6.26, 2.63, 20.18], [-8.35, 4.35, 21.13], [-4.18, 4.35, 21.13], [-6.26, 6.9, 21.96], [-2.09, 6.9, 21.96], [-2.09, 1.46, 22.79], [-6.26, 1.46, 22.79], [-8.35, 3.18, 23.77], [-4.18, 3.22, 23.72], [-6.28, 4.9, 24.72], [-2.07, 4.86, 24.68], [-4.05, 7.42, 25.5], [-8.48, 7.44, 25.49], [-8.35, 1.93, 26.58], [-4.19, 2.08, 26.32], [-6.28, 3.68, 27.41], [-2.08, 3.68, 27.39], [-4.15, 5.38, 28.2], [-8.38, 5.41, 28.18], [-6.26, 7.7, 28.16], [-4.18, 4.41, 46.24], [-6.26, 5.46, 45.78], [-4.18, 7.92, 45.71], [-4.18, 2.26, 45.38], [-6.27, 3.28, 44.67], [-6.27, 6.0, 43.47], [-4.18, 7.1, 42.8], [-4.18, 1.47, 42.6], [-6.27, 3.82, 42.38], [-4.18, 4.89, 41.7], [-4.18, 7.62, 40.42], [-4.18, 0.71, 39.73], [-6.27, 3.07, 39.56], [-4.18, 5.43, 39.39], [-6.27, 6.51, 38.7], [-4.18, 1.25, 37.41], [-6.27, 2.33, 36.72], [-4.18, 4.69, 36.55], [-6.27, 7.05, 36.38], [-6.27, 0.14, 35.69], [-6.28, 2.87, 34.4], [-4.17, 3.95, 33.75], [-6.28, 6.27, 33.5], [-6.28, 0.68, 33.34], [-4.18, 1.77, 32.71], [-4.19, 4.44, 31.44], [-6.3, 5.44, 30.71], [-6.26, -0.01, 30.55], [-4.17, 2.34, 30.43], [-6.26, 3.21, 29.57], [-8.35, 4.41, 46.24], [-2.09, 5.46, 45.78], [-8.36, 7.92, 45.71], [-8.36, 2.26, 45.38], [-2.09, 3.28, 44.67], [-2.09, 6.0, 43.47], [-8.36, 7.1, 42.8], [-8.36, 1.47, 42.6], [-2.09, 3.82, 42.38], [-8.36, 4.89, 41.7], [-8.36, 7.62, 40.42], [-8.36, 0.71, 39.73], [-2.09, 3.07, 39.56], [-8.36, 5.43, 39.39], [-2.09, 6.51, 38.7], [-8.36, 1.25, 37.41], [-2.09, 2.33, 36.72], [-8.36, 4.69, 36.55], [-2.1, 7.05, 36.38], [-2.09, 0.14, 35.69], [-2.09, 2.86, 34.41], [-8.37, 3.93, 33.72], [-2.09, 6.28, 33.47], [-2.09, 0.67, 33.34], [-8.36, 1.75, 32.66], [-8.36, 4.4, 31.4], [-2.08, 5.58, 30.59], [-2.1, 0.01, 30.55], [-8.37, 2.23, 30.33], [-2.1, 3.23, 29.55]], "largest_force_eV_per_A": 0.048}, "notes_on_the_results": {"warnings": ["RbHoSe₂'s bare levels, and so the dipole, are those of its partly filled plane, and may be far from a real surface's. So may the line-up, where the crystals hardly bond.", "In the slab of Pr₂O₂S, the elements' potentials have shifted from the bulk's by amounts that differ by 0.35 eV, and their mean places its edges."]}, "run_times": ["structure search with the learned potential PET-MAD and D3 (108 atoms): 242 s on 16 vCPUs (AMD EPYC).", "r²SCAN+rVV10 potentials and edges of a bulk crystal in our DFT code, 2 runs (4 to 5 atoms): 5 to 6 s each on 16 vCPUs (AMD EPYC).", "HSE06 band edges of a bulk crystal in our DFT code, 2 runs (4 to 5 atoms): 16 to 20 s each on 16 vCPUs (AMD EPYC).", "r²SCAN+rVV10 relaxation of a slab in our DFT code, 3 runs (48 to 108 atoms): 43 to 352 s each on 16 vCPUs (AMD EPYC, Intel Xeon).", "r²SCAN+rVV10 single point of a slab in our DFT code, 3 runs (48 to 108 atoms): 52 to 220 s each on 16 vCPUs (AMD EPYC, Intel Xeon)."]}